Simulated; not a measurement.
{"formula": "Sc6Pt5Al", "space_group": "P2/m", "property": "electric field gradients and quadrupole couplings", "method": {"name": "r²SCAN", "program": "dft", "known_error": "In our tests on 74 crystals, 83 quadrupole couplings of various elements lay typically 10% from the measured ones, and within 25% four times in five, though small ones can be far off."}, "notes": ["Spin–orbit coupling is left out, which can move the gradients at and beside Pt. In our tests it moved some heavy elements' by next to nothing, and Bi's in Bi₂Se₃ by over half."], "caution": "Some of these results are doubtful; see the notes after them.", "values": {"sites": null}, "structure": {"cell": {"a": 4.624, "b": 6.577, "c": 7.473, "beta": 107.72}, "sites": [["Sc", "2i", 0, 0.2351, 0], ["Sc", "4o", 0.3286, 0.2526, 0.6589], ["Pt", "1d", 0.5, 0, 0], ["Pt", "2m", 0.1739, 0, 0.3466], ["Pt", "2n", 0.1441, 0.5, 0.2836], ["Al", "1e", 0.5, 0.5, 0]], "relaxed_in": "r²SCAN", "starting_structure": "a guess, made by putting other elements into a known structure and scaling its cell"}, "ground_state": {"method": "r²SCAN", "program": "dft", "energy_above_hull_meV_per_atom": 49, "magnetic_order": "none"}, "notes_on_the_results": {"notes": ["The gradients are for atoms at rest. Vzz is the tensor's principal value of largest size, in 10²¹ V/m², and η its asymmetry. A site's number counts its element's sites in the structure's order. None is given as a value, since a gradient at Pt didn't settle.", "At Pt1, Vzz = +14.4 along a and η = 0.86. A coarser mesh of k-points changes it by 12%.", "The gradient at Pt2 didn't settle, since its Vzz of about +1.29 changes by 1.33 on a coarser mesh of k-points.", "At Pt3, Vzz = −17.3 along a and η = 0.42.", "By Löwdin's projections, Pt1's d orbitals hold 9.02 electrons, and dxy + dx²−y² − (dxz + dyz)/2 − dz² is 0.00, with z along the axis of Vzz; Pt3's d orbitals hold 9.01 electrons, and dxy + dx²−y² − (dxz + dyz)/2 − dz² is +0.01, with z along the axis of Vzz. These counts move charge from anions to cations, so they compare only between sites with like neighbours, and to about 0.03 electron. A positive imbalance makes Vzz more positive, but uneven p orbitals, which aren't counted, often outweigh it.", "Vzz at other sites: Sc1 +1.27 (with η = 0.86, so of unsure sign), Sc2 +1.95, Al +1.05 (with η = 0.99, so of unsure sign).", "At another element's site that isn't called unsure, a coarser mesh of k-points may change the gradient by up to a quarter, or by 0.04 × 10²¹ V/m² where it is small.", "The remaining notes are on the crystal's structure and ground state.", "The crystal's structure is within 0.1 Å of space group Cmmm."]}, "run_times": {"this_property": ["r²SCAN single point with electric field gradients, 2 runs (12 atoms, 800 eV cutoff): 35 s (400 k-points) and 87 s (900 k-points) on 16 vCPUs (AMD EPYC).", "r²SCAN single point (12 atoms, 400 k-points): 21 s on 16 vCPUs (AMD EPYC).", "Together these used 38 vCPU-minutes."]}}